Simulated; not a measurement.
{"series": "Ag clusters on monolayer WS₂", "what_changes": "the number of atoms", "about": "These values are gathered from the members' own records, and the series may have further members that aren't given here. A pair of members is compared in the methods that have both. The methods disagree on it if two put it in opposite orders, each by more than any stated margin, and it's otherwise too close to tell if one is within that margin. Signs are counted likewise. A percentage is null where the mean size is within the margin. Agreement between methods doesn't show that they're right.", "quantities": [{"quantity": "heaped less flat, for the whole cluster (positive if flat is lower), in eV", "methods_and_checks": ["Slab DFT in our DFT code, on the lowest flat and heaped clusters that a search with learned potentials and DFT found. Each semilocal method relaxed those, and any hybrid's or VASP's values are single points. A positive binding is a gain. One that breaks or much stretches a bond of the slab counts as reacted, and is used only where no other was found, or where most clusters react. A cluster is heaped if an atom sits on top of others, or stands over 1.2 Å above one and clearly further from the slab, so an upright one counts. Any other is called flat, and can be tilted, puckered or even three-dimensional. Either may be a saddle. This method missed our own marks against measurements. In r²SCAN+rVV10, dimers' binding on metals had a median error of 47% (0.09 eV; always guessing the measured median gives 34%), too strong in 6 of 14, with the right sign in 10 of 11 changes over 0.1 eV. Lone atoms' binding, nearly all on metals, had a median error of 26% (0.53 eV; always guessing the measured median gives 15%), too strong in 21 of 26, with the right sign in 48 of 62 changes over 0.1 eV. Whether the flat cluster of six is the lower gave the observed wetting in 50 of 59 pairs, and wrongly said 'wets' in 9 and 'does not wet' in 0, while guessing that metals alone are wetted gets 50. No nitride, silica or passivated face was among these. The search can miss a form's lowest cluster, and the slab, its mesh or a sheet's cell can be too small. A search of twice the effort from another seed, on 25 random pairs whose surface mostly stays intact, ended over 0.1 eV lower for 8 of 129 structures and as much higher for 1 (by at most 1.2 eV, or 11% of that one's binding against free atoms). It found 6 forms that the first hadn't, and missed 3. With a denser mesh (and a metal one layer thicker) or a wider sheet, the binding per atom of 12 clusters of four against free atoms moved by at most 0.09 eV (2%). Heaped less flat moved by at most 0.11 eV (10% of its mean size), but for one case whose new search missed the lowest heap, by 2.0 eV."], "members": [{"member": "2 atoms", "r²SCAN+rVV10": 0.03, "PBEsol": -0.03, "rev-vdW-DF2": -0.05, "HSE06+D3(BJ)": 0.08}, {"member": "3 atoms", "r²SCAN+rVV10": -0.25, "PBEsol": -0.35, "rev-vdW-DF2": -0.28}, {"member": "4 atoms", "r²SCAN+rVV10": -0.14, "PBEsol": -0.18, "HSE06+D3(BJ)": -0.07}, {"member": "5 atoms", "note": "Its flat form's atoms differ in height by 1.1 Å, so that form isn't a level layer. Its own record lists doubts.", "r²SCAN+rVV10": 0.07, "PBEsol": 0.03}, {"member": "6 atoms", "note": "Its flat form's atoms differ in height by 0.9 Å, so that form isn't a level layer. Its own record lists doubts.", "r²SCAN+rVV10": -0.24, "PBEsol": -0.25, "rev-vdW-DF2": -0.13, "HSE06+D3(BJ)": -0.19}], "agreement": {"margin": 0.05, "all methods": {"on_each_member's_sign": {"agree": 3, "disagree": 0, "too_close_to_tell": 2}, "on_each_pair's_order": {"agree": 8, "disagree": 0, "too_close_to_tell": 2}}, "PBEsol against r²SCAN+rVV10": {"on_each_member's_sign": {"agree": 3, "disagree": 0, "too_close_to_tell": 2}, "on_each_pair's_order": {"agree": 8, "disagree": 0, "too_close_to_tell": 2}, "mean_difference": -0.05, "mean_absolute_difference_as_percent_of_the_mean_size": 34.2, "mean_absolute_difference_in_changes_between_members_as_percent_of_their_mean_size": 22.0}, "rev-vdW-DF2 against r²SCAN+rVV10": {"on_each_member's_sign": {"agree": 2, "disagree": 0, "too_close_to_tell": 1}, "on_each_pair's_order": {"agree": 2, "disagree": 0, "too_close_to_tell": 1}, "mean_difference": 0.0, "mean_absolute_difference_as_percent_of_the_mean_size": 42.3, "mean_absolute_difference_in_changes_between_members_as_percent_of_their_mean_size": 67.9}, "HSE06+D3(BJ) against r²SCAN+rVV10": {"on_each_member's_sign": {"agree": 2, "disagree": 0, "too_close_to_tell": 1}, "on_each_pair's_order": {"agree": 3, "disagree": 0}, "mean_difference": 0.0567, "mean_absolute_difference_as_percent_of_the_mean_size": 41.5, "mean_absolute_difference_in_changes_between_members_as_percent_of_their_mean_size": 7.4}}}, {"quantity": "binding of the last atom, against a lone adatom, in eV", "methods_and_checks": ["Slab DFT in our DFT code, on the lowest flat and heaped clusters that a search with learned potentials and DFT found. Each semilocal method relaxed those, and any hybrid's or VASP's values are single points. A positive binding is a gain. One that breaks or much stretches a bond of the slab counts as reacted, and is used only where no other was found, or where most clusters react. A cluster is heaped if an atom sits on top of others, or stands over 1.2 Å above one and clearly further from the slab, so an upright one counts. Any other is called flat, and can be tilted, puckered or even three-dimensional. Either may be a saddle. This method missed our own marks against measurements. In r²SCAN+rVV10, dimers' binding on metals had a median error of 47% (0.09 eV; always guessing the measured median gives 34%), too strong in 6 of 14, with the right sign in 10 of 11 changes over 0.1 eV. Lone atoms' binding, nearly all on metals, had a median error of 26% (0.53 eV; always guessing the measured median gives 15%), too strong in 21 of 26, with the right sign in 48 of 62 changes over 0.1 eV. Whether the flat cluster of six is the lower gave the observed wetting in 50 of 59 pairs, and wrongly said 'wets' in 9 and 'does not wet' in 0, while guessing that metals alone are wetted gets 50. No nitride, silica or passivated face was among these. The search can miss a form's lowest cluster, and the slab, its mesh or a sheet's cell can be too small. A search of twice the effort from another seed, on 25 random pairs whose surface mostly stays intact, ended over 0.1 eV lower for 8 of 129 structures and as much higher for 1 (by at most 1.2 eV, or 11% of that one's binding against free atoms). It found 6 forms that the first hadn't, and missed 3. With a denser mesh (and a metal one layer thicker) or a wider sheet, the binding per atom of 12 clusters of four against free atoms moved by at most 0.09 eV (2%). Heaped less flat moved by at most 0.11 eV (10% of its mean size), but for one case whose new search missed the lowest heap, by 2.0 eV."], "members": [{"member": "2 atoms", "r²SCAN+rVV10": 1.18, "PBEsol": 1.24, "rev-vdW-DF2": 1.24, "HSE06+D3(BJ)": 1.14}, {"member": "3 atoms", "r²SCAN+rVV10": 1.16, "PBEsol": 1.15, "rev-vdW-DF2": 0.97}, {"member": "4 atoms", "r²SCAN+rVV10": 1.47, "PBEsol": 1.46, "rev-vdW-DF2": 1.38}, {"member": "5 atoms", "note": "Its flat form's atoms differ in height by 1.1 Å, so that form isn't a level layer. Its own record lists doubts.", "r²SCAN+rVV10": 1.41, "PBEsol": 1.37, "rev-vdW-DF2": 1.26}, {"member": "6 atoms", "note": "Its flat form's atoms differ in height by 0.9 Å, so that form isn't a level layer. Its own record lists doubts.", "r²SCAN+rVV10": 2.09, "PBEsol": 2.1, "rev-vdW-DF2": 1.91}], "agreement": {"margin": 0.05, "all methods": {"on_each_member's_sign": {"agree": 5, "disagree": 0}, "on_each_pair's_order": {"agree": 8, "disagree": 0, "too_close_to_tell": 2}}, "PBEsol against r²SCAN+rVV10": {"on_each_member's_sign": {"agree": 5, "disagree": 0}, "on_each_pair's_order": {"agree": 9, "disagree": 0, "too_close_to_tell": 1}, "mean_difference": 0.002, "mean_absolute_difference_as_percent_of_the_mean_size": 1.8, "mean_absolute_difference_in_changes_between_members_as_percent_of_their_mean_size": 10.2}, "rev-vdW-DF2 against r²SCAN+rVV10": {"on_each_member's_sign": {"agree": 5, "disagree": 0}, "on_each_pair's_order": {"agree": 8, "disagree": 0, "too_close_to_tell": 2}, "mean_difference": -0.11, "mean_absolute_difference_as_percent_of_the_mean_size": 9.2, "mean_absolute_difference_in_changes_between_members_as_percent_of_their_mean_size": 27.4}}}, {"quantity": "energy per atom over the bulk metal, in eV", "methods_and_checks": ["Slab DFT in our DFT code, on the lowest flat and heaped clusters that a search with learned potentials and DFT found. Each semilocal method relaxed those, and any hybrid's or VASP's values are single points. A positive binding is a gain. One that breaks or much stretches a bond of the slab counts as reacted, and is used only where no other was found, or where most clusters react. A cluster is heaped if an atom sits on top of others, or stands over 1.2 Å above one and clearly further from the slab, so an upright one counts. Any other is called flat, and can be tilted, puckered or even three-dimensional. Either may be a saddle. This method missed our own marks against measurements. In r²SCAN+rVV10, dimers' binding on metals had a median error of 47% (0.09 eV; always guessing the measured median gives 34%), too strong in 6 of 14, with the right sign in 10 of 11 changes over 0.1 eV. Lone atoms' binding, nearly all on metals, had a median error of 26% (0.53 eV; always guessing the measured median gives 15%), too strong in 21 of 26, with the right sign in 48 of 62 changes over 0.1 eV. Whether the flat cluster of six is the lower gave the observed wetting in 50 of 59 pairs, and wrongly said 'wets' in 9 and 'does not wet' in 0, while guessing that metals alone are wetted gets 50. No nitride, silica or passivated face was among these. The search can miss a form's lowest cluster, and the slab, its mesh or a sheet's cell can be too small. A search of twice the effort from another seed, on 25 random pairs whose surface mostly stays intact, ended over 0.1 eV lower for 8 of 129 structures and as much higher for 1 (by at most 1.2 eV, or 11% of that one's binding against free atoms). It found 6 forms that the first hadn't, and missed 3. With a denser mesh (and a metal one layer thicker) or a wider sheet, the binding per atom of 12 clusters of four against free atoms moved by at most 0.09 eV (2%). Heaped less flat moved by at most 0.11 eV (10% of its mean size), but for one case whose new search missed the lowest heap, by 2.0 eV."], "members": [{"member": "2 atoms", "r²SCAN+rVV10": 1.88, "PBEsol": 1.8, "rev-vdW-DF2": 1.57}, {"member": "3 atoms", "r²SCAN+rVV10": 1.69, "PBEsol": 1.62, "rev-vdW-DF2": 1.45}, {"member": "4 atoms", "r²SCAN+rVV10": 1.52, "PBEsol": 1.45, "rev-vdW-DF2": 1.29}, {"member": "5 atoms", "note": "Its flat form's atoms differ in height by 1.1 Å, so that form isn't a level layer. Its own record lists doubts.", "r²SCAN+rVV10": 1.42, "PBEsol": 1.37, "rev-vdW-DF2": 1.22}, {"member": "6 atoms", "note": "Its flat form's atoms differ in height by 0.9 Å, so that form isn't a level layer. Its own record lists doubts.", "r²SCAN+rVV10": 1.25, "PBEsol": 1.2, "rev-vdW-DF2": 1.06}], "agreement": {"margin": 0.04, "all methods": {"on_each_member's_sign": {"agree": 5, "disagree": 0}, "on_each_pair's_order": {"agree": 10, "disagree": 0}}, "PBEsol against r²SCAN+rVV10": {"on_each_member's_sign": {"agree": 5, "disagree": 0}, "on_each_pair's_order": {"agree": 10, "disagree": 0}, "mean_difference": -0.064, "mean_absolute_difference_as_percent_of_the_mean_size": 4.1, "mean_absolute_difference_in_changes_between_members_as_percent_of_their_mean_size": 5.2}, "rev-vdW-DF2 against r²SCAN+rVV10": {"on_each_member's_sign": {"agree": 5, "disagree": 0}, "on_each_pair's_order": {"agree": 10, "disagree": 0}, "mean_difference": -0.234, "mean_absolute_difference_as_percent_of_the_mean_size": 15.1, "mean_absolute_difference_in_changes_between_members_as_percent_of_their_mean_size": 18.3}}}]}